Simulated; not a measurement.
{"formula": "Gd6MgSi2S14", "space_group": "P3", "property": "magnetic ground state among collinear orders", "method": {"name": "r²SCAN", "program": "dft", "known_error": "On compounds whose moments are Gd's in our tests, it told rightly whether a magnet has a net moment or is an antiferromagnet in 74 of 88, and gave a net moment to 14 of the 68 antiferromagnets. Its competing phases and elements may have used any of our builds. Put on one zero, their energies agreed within 0.13 meV per atom in nine of ten, but about one magnetic run in fifty ended in another state."}, "notes": ["The moments are spins alone, and a site's is that within a sphere whose radius is about 0.4 of its atom's shortest bond.", "A label such as Gd1 counts that element's sites, in the structure's order.", "The gap in r²SCAN is typically 20 to 30% too narrow, by our tests."], "caution": "Some of these results are doubtful; see the notes after them.", "structure": {"cell": {"a": 9.987, "c": 5.664}, "sites": [["Gd", "3d", 0.1264, 0.3571, 0], ["Gd", "3d", 0.3581, 0.2318, 0.5063], ["Mg", "1a", 0, 0, 0.2745], ["Si", "1b", "1/3", "2/3", 0.4108], ["Si", "1c", "2/3", "1/3", 0.9192], ["S", "1b", "1/3", "2/3", 0.7806], ["S", "1c", "2/3", "1/3", 0.2882], ["S", "3d", 0.0872, 0.2488, 0.5174], ["S", "3d", 0.109, 0.5867, 0.2652], ["S", "3d", 0.2489, 0.1594, 0.0347], ["S", "3d", 0.5221, 0.1093, 0.7716]], "relaxed_in": "r²SCAN", "starting_structure": "a guess, made by putting other elements into another crystal's structure, and relaxing or resizing it with learned potentials"}, "values": {"magnetic_order": "ferrimagnetic", "kind_of_order_is_decided_in_this_method": false, "net_moment_μB_per_formula_unit": 0.0, "site_moments_μB": {"Gd1": [6.97, -6.98], "Gd2": [6.98, -6.98]}, "list_of_orders": [{"order": "spins opposed in 1/3 of the Gd1–Gd2 pairs at 4.20 Å, 2/3 at 4.25 Å, 2/3 of the Gd1–Gd1 pairs at 5.43 Å, none of the Gd1–Gd2 pairs at 5.43 Å and 2/3 of the Gd2–Gd2 pairs at 5.44 Å", "energy_meV_per_magnetic_atom": -1.4}, {"order": "spins opposed in 2/3 of the Gd1–Gd2 pairs at 4.20 Å, 1/3 at 4.25 Å, 2/3 of the Gd1–Gd1 pairs at 5.43 Å, 1/3 of the Gd1–Gd2 pairs at 5.43 Å and 2/3 of the Gd2–Gd2 pairs at 5.44 Å", "energy_meV_per_magnetic_atom": -1.3}, {"order": "the ground state's order (spins opposed in 2/3 of the Gd1–Gd2 pairs at 4.20 Å, 2/3 at 4.25 Å, 2/3 of the Gd1–Gd1 pairs at 5.43 Å, 1/3 of the Gd1–Gd2 pairs at 5.43 Å and 2/3 of the Gd2–Gd2 pairs at 5.44 Å)", "energy_meV_per_magnetic_atom": -1.1}, {"order": "parallel spins", "energy_meV_per_magnetic_atom": 0}]}, "ground_state": {"method": "r²SCAN", "program": "dft", "energy_above_hull_meV_per_atom": 0}, "notes_on_the_results": {"notes": ["By their coarse meshes of k-points, the list's energies can be several meV off.", "The magnetic order is undecided, since the lowest states are too close to rank with confidence. One of them has a net moment of 14.0 μB per formula unit, and the values are for another. Its opposed Gd moments are equal, as in an antiferromagnet, and it counts as ferrimagnetic only because no symmetry relates their sites. Spins are opposed in 2/3 of the Gd1–Gd2 pairs at 4.20 Å and in 2/3 at 4.25 Å. The pairs that S bridges at over 140° are Gd–S–Gd at 5.43 Å (153°) and 5.44 Å (154°), 2/3 opposed; and Gd–S–Gd at 5.66 Å (142 to 143°), all parallel.", "No state is clearly lower than this one, of those found from 17 collinear starts. The list's distances and energies, per Gd, are from rougher runs with fewer k-points, on the structure relaxed from parallel spins. With the full k-points, and relaxed only where that promised a gain, this state lies 1.1 meV per Gd below parallel spins. Relaxing this order promised next to no gain, so its structure is the one to which the parallel start relaxed. In the rougher runs, an opposed order at −0.4 meV per Gd has a gap in r²SCAN that is 0.11 eV wider than parallel spins'. The list leaves out further states, from −1.1 up."]}}